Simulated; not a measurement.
{"film": "amorphous In–Sn–Zn oxide (In:Sn:Zn = 3:1:2)", "defect": "one H in an oxygen vacancy", "series": "Single H atoms in oxygen vacancies in amorphous In–Sn–Zn oxide (In:Sn:Zn = 3:1:2), from site to site", "method": "Plane-wave PAW DFT in our DFT code, at the one k-point (¼, ¼, ¼) and at the film's own fixed lattice. r²SCAN found the structures, with the middle of a smooth cutoff at 330 eV in the searches and then at 540 eV. HSE06, DD-PBE0 and HISS are single points at those structures, at 510 eV. DD-PBE0 has 1/ε∞ = 0.251 of exact exchange, by the film's calculated ε∞, and HISS is a double range-separated hybrid. An even number of electrons was relaxed without spin, and then tested for a lower magnetic state in r²SCAN, but in the hybrids only at saddles with a narrow gap. \"HSE06, relaxed\" is no single point, but has each structure converged again in HSE06. At each charge DFT relaxed starting structures about the site, and for a full shell that stayed there a learned potential proposed more. The lowest form at the site was taken, which needn't be the lowest in the cell. Where hops were searched, it then settled, step by step, into any lower minimum that it reaches with its electrons kept, either over less than 0.2 eV or, if that minimum is no hop away, by a way no higher than its lowest hop. Values are for the settled form unless they say otherwise. Only forms with the H on metal were searched, and a hydroxyl beside trapped electrons may lie lower, as one did by 1.1 eV in r²SCAN in a cell of amorphous SnO₂. Further electrons count as the defect's if a metal within 4.2 Å of the H has a good share of them, so their trap may be a new bond beside it. Some starts at −1 moved metals, an O or the H by 1 to 3 Å to make room for one, and how fast such a form arises is unknown. The learned potential followed up only the first round of those starts, and only where that gave a new or lower form. A hop moves an O or H by over 1.5 Å to another site, or changes what an H is bonded to. It keeps any trapped electrons at every minimum and saddle on its way, and in r²SCAN has a barrier back of at least 0.15 eV. Its barrier is r²SCAN's highest saddle over the start, with no zero-point energy or correction for images. Where it has several, those within 0.1 eV of that one were tested too, and some lower ones, as where its prefactor is large. Its rate adds the waiting time over any of them that lengthens the wait by a quarter or more in some method. An untested one may still be the slowest. A rate is along that one way, and counts no time in any minimum but the start. A hop's end may fall further. A single hop may be undone, so these aren't the activation energies of diffusion. Climbing-image nudged elastic bands (NEBs) ran towards the likeliest neighbouring minima. A saddle was sought at each hump, and any that converged was relaxed down both sides, until saddles, or NEBs with no hump, joined the two ends, or a few rounds had run. The lowest hops found are given, with each sort of end in turn. Rates are from harmonic transition-state theory with quantum modes and no thermal expansion, times Skodje and Truhlar's tunnelling factor for a parabolic barrier. A prefactor is one saddle's rate divided by exp(−barrier/kT), so it includes the zero-point energy, which the barrier leaves out. Every method's rate has r²SCAN's prefactor, in which any other mode within 15 cm⁻¹ of zero counts as 15. The modes are the whole cell's, at the lower cutoff. Structures and charges are r²SCAN's. A metal counts as bonded to O and to H within 2.65 and 2.45 Å for In, 2.6 and 2.35 Å for Sn and 2.5 and 2.25 Å for Zn. A bond to O is broken or made if it passes that by 0.15 Å on both sides. Coordinates are in Å from the O, the vacant site, the H or the middle of two H.", "film's_making": "The film is modelled by 6 cubic and periodic cells of 145 atoms, with no surface and no hydrogen of their own. They're fully oxidised (In at +3, Sn at +4, Zn at +2), so no cation dopes them, and they have no carriers. A learned potential cooled each from a melt, at 30 K/ps from 1,900 to 700 K, at no pressure. Its cations began mixed at random, and cells so small can't show whether they would separate. r²SCAN relaxed the cells to zero pressure, though a cube keeps a shear stress, mostly of 1 to 2 GPa, and aged them: it put a vacancy (neutral, and +2) or a proton at each O, or a hydride beside each metal atom, relaxed, undid that and relaxed again, and kept forms that were over 0.04 eV lower with no O–O or metal–metal bond. A wider search can still find lower ones. A sputtered or ALD film isn't made so, and its structure may differ.", "known_errors": "A random sample of defects was repeated, across some tens of amorphous oxides of In or Sn with various other cations. At the same structures, 55 r²SCAN barriers differed in VASP by 0.04 eV (root mean square; 5% of their mean). Against the RPA at the same structures, 227 barriers differed by 14% of their mean in r²SCAN, 8% in HSE06, 7% in DD-PBE0 and 18% in HISS (root mean squares). On average r²SCAN's were 7% lower, and HISS's 7% higher. The following tests are of the same methods in amorphous In–Ga–Zn oxides, and not in this film. At 34 sites r²SCAN's search was repeated with twice the effort and another seed. Of their 50 lowest barriers, 37 stayed within 0.05 eV. The rest moved by a median of 24%, and three several-fold, mostly as the defect began in another form. At the full cutoff and with opposite finite differences, 12 hops' r²SCAN prefactors moved by 0.08 of a decade (root mean square; 20%), but the harmonic approximation itself wasn't tested. Converged again in cells eight times as large, in r²SCAN at the lower cutoff, 61 barriers moved by 0.10 eV (root mean square; 12% of their mean), and most where the defect rearranges the film widely. Nine more had saddles whose filled level lay over r²SCAN's conduction edge or within 0.3 eV of it, and at least four of those ionised. Even with their electrons kept at the defect, the nine fell by 25% on average (17% in HSE06 at those structures), and two by over 75%.", "lab_check": "Nothing that this method gives for defects in this film has been checked against measurements. Against six measured amorphous oxides with Sn or Mg, HSE06's gaps were on average 31% too narrow, and HISS's and DD-PBE0's 12 and 15% off (root mean squares). What follows is of the same method in oxides of In, Ga and Zn alone. We found no measured barrier or rate that is known to be this defect's, so these values are unchecked. Models of films' anneals and transistors' drift that were built on like calculations have missed their tests against measurements.", "cell": {"atoms": "In30 Sn10 Zn20 O85", "side_Å": 12.28, "film's_density_g/cm³": 6.55}, "site": "cell 3, site 88 (In4), an O that was chosen at random, apart from its cell's others", "charges": [{"charge": "+1", "start": {"vacant_O_site_in_the_perfect_film": {"its_metals_(and_how_many_O_each_has)": "In at 2.20 Å (6 O), In at 2.21 Å (5 O), In at 2.22 Å (6 O), In at 2.28 Å (6 O)", "Bader_charge_e": -1.32, "electron's_potential_energy_over_the_mean_at_O_eV": 0.04}, "hydrogen_is": "H on metal", "hydrogen": [{"nearest_O_Å": 2.586, "its_metals": "In at 1.97 Å (5 O), In at 2.15 Å (5 O)", "Bader_charge_e": -0.52}]}, "search": "36 relaxations at neighbouring places, 10 NEBs and 16 saddles", "ionising": "It can give electrons to the conduction band, as it becomes a hydroxyl. In r²SCAN the lowest such way found has its top 1.27 eV over the start. That is only an upper bound, and has no rate, since the band lies well over its true edge at this k-point. That way is lower than any hop that was found at this charge, so in r²SCAN it would probably ionise first.", "hops": [{"hop": "H moves among the metals", "saddles_on_the_way": 1, "H_moves_Å": [3.6], "film's_change": {"furthest_move": "O by 1.18 Å", "move_over_0.5_Å": "2 O and 1 Zn", "bonds_broken": "1 In–O and 1 Zn–O", "bonds_made": "1 In–O and 1 Zn–O"}, "saddle": {"its_unstable_mode_moves_most": "H", "hydrogen": [{"nearest_O_Å": 2.288, "its_metals": "In at 1.84 Å (5 O)", "Bader_charge_e": -0.37}], "atoms_within_3.5_Å_of_the_moving_H_xyz": "H 0.00 0.00 0.00; In 1.77 -0.43 -0.28; O 0.36 -2.25 0.17; O 1.33 1.83 -0.63; In -1.62 -1.88 -0.52; In 0.11 1.43 -2.25; O -1.52 0.81 2.06; O -2.96 -0.51 0.22; O 1.71 -0.20 -2.50; Zn 0.66 3.13 0.67; In 0.14 0.78 3.26; O -1.88 0.92 -2.63; O -1.03 -1.84 -2.65; O -1.80 -2.33 1.83", "imaginary_wavenumber_cm⁻¹": 410}, "end": {"hydrogen_is": "H on metal", "hydrogen": [{"nearest_O_Å": 2.486, "its_metals": "In at 1.93 Å (5 O), In at 1.93 Å (5 O)", "Bader_charge_e": -0.43}]}, "end_over_the_start_eV": {"r²SCAN": 1.32, "HSE06": 1.41, "DD-PBE0": 1.42, "HISS": 1.63, "HSE06, relaxed": 1.39}, "barrier_eV": {"r²SCAN": 1.8, "HSE06": 1.81, "DD-PBE0": 1.82, "HISS": 1.95, "HSE06, relaxed": 1.79}, "barrier's_range_across_methods": {"eV": 0.15, "percent_of_their_mean": 8}, "zero-point_change_eV": -0.02, "rates": {"100 °C": {"prefactor_THz": 27.0, "log10_of_the_rate_per_second": {"r²SCAN": -10.9, "HSE06": -11.0, "DD-PBE0": -11.1, "HISS": -12.9, "HSE06, relaxed": -10.8}, "range_in_decades": 2.1, "H's_rate_over_D's": 1.4}, "250 °C": {"prefactor_THz": 27.0, "log10_of_the_rate_per_second": {"r²SCAN": -3.9, "HSE06": -4.0, "DD-PBE0": -4.1, "HISS": -5.3, "HSE06, relaxed": -3.8}, "range_in_decades": 1.5, "H's_rate_over_D's": 1.3}, "400 °C": {"prefactor_THz": 27.0, "log10_of_the_rate_per_second": {"r²SCAN": 0.0, "HSE06": -0.1, "DD-PBE0": -0.2, "HISS": -1.1, "HSE06, relaxed": 0.0}, "range_in_decades": 1.2, "H's_rate_over_D's": 1.3}}}]}], "note_on_the_runs": "A run of rough relaxations has up to four, with the time of all and the steps of the longest.", "run_times": ["rough r²SCAN relaxations of a search, in our DFT code, 9 runs (145 atoms): 352 to 848 s each on 4 vCPUs (AMD EPYC, Intel Xeon).", "rough r²SCAN bands, with their saddles and descents, in our DFT code, 10 runs (145 atoms): 496 to 5,684 s each on 4 vCPUs (AMD EPYC, Intel Xeon).", "r²SCAN saddle search and single point, in our DFT code, 2 runs (145 atoms): 186 to 294 s each on 8 vCPUs (AMD EPYC).", "single points in HSE06, DD-PBE0, HISS, with the search for lower states, in our DFT code, 2 runs (145 atoms): 40 to 41 s each on one H100.", "HSE06 saddle search and single point, in our DFT code (145 atoms): 30 s on one H100.", "r²SCAN relaxation and single point, in our DFT code (145 atoms): 158 s on 8 vCPUs (Intel Xeon).", "HSE06 relaxation and single point, in our DFT code (145 atoms): 22 s on one H100.", "the whole cell's rough r²SCAN force constants, by finite differences, in our DFT code, 2 runs (145 atoms): 134 to 138 s each on one H100."]}